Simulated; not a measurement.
{"material": "amorphous As₄₃Si₉Te₄₈", "family": "chalcogenide glasses", "design": {"Ge": 0, "As": 43, "Sb": 0, "Si": 9, "Ga": 0, "chalcogens": {"Te": 100}}, "nominal_atomic_percent": {"As": 43, "Si": 9, "Te": 48.0}, "method": "One small cell of this glass, which a learned potential quenched from the melt. r²SCAN-D3 in the DFT code relaxed the atoms without spin, in a cell whose volume the potential had set, and HSE06 was run on the result. A gap lies between a cell's highest filled and lowest empty levels at Γ. The gap without tail states leaves about four orbitals per hundred atoms out of each band. The formation energy is from the elements' crystals, with no correction. The quench is many orders of magnitude faster than any real melt's, and the glass has no hydrogen or pores, so a deposited film may be denser or lighter. This composition may crystallise or unmix when it is really melted. In tests r²SCAN-D3 lowered the potential's resting cells by 20 to 75 meV/atom, so the potential's structures are approximate.", "check_against_measurements": "None of these values has been checked against measurements.", "atoms_in_the_cell": {"As": 34, "Si": 7, "Te": 38}, "shows_crystalline_order": false, "formation_energy_ev_per_atom": 0.082, "r2scan_gap_ev": 0.746, "r2scan_gap_without_tail_states_ev": 1.077, "hse06_gap_ev": 1.074, "hse06_gap_without_tail_states_ev": 1.438, "relaxation": {"converged": true, "steps": 10, "energy_change_ev": -2.096, "largest_force_left_ev_per_angstrom": 0.05}, "structure_from_the_learned_potential": {"cubic_cell_side_angstrom": 13.597, "positions_angstrom": {"As": [[3.343, 13.246, 10.313], [7.93, 0.173, 11.768], [3.153, 7.342, 7.974], [10.231, 5.528, 9.03], [2.155, 6.5, 0.106], [4.409, 1.823, 10.92], [9.203, 12.641, 1.264], [4.625, 6.152, 0.29], [0.949, 3.956, 2.538], [5.081, 8.146, 3.682], [1.659, 0.608, 8.752], [6.186, 7.798, 5.937], [5.805, 8.088, 10.624], [5.237, 2.503, 8.686], [12.001, 7.996, 11.541], [9.386, 1.163, 13.548], [8.168, 10.136, 12.361], [13.37, 0.027, 10.307], [10.17, 1.56, 4.148], [7.749, 5.412, 8.924], [3.824, 0.392, 5.875], [7.569, 8.331, 0.389], [12.637, 6.865, 3.847], [3.949, 6.503, 10.212], [7.185, 12.107, 13.543], [7.542, 6.319, 11.248], [2.144, 7.658, 11.5], [9.818, 12.566, 10.568], [11.883, 7.572, 6.11], [10.941, 10.524, 3.796], [9.563, 13.017, 6.667], [2.483, 8.59, 1.45], [12.729, 2.78, 12.893], [11.697, 0.516, 12.868]], "Si": [[1.401, 2.055, 12.736], [12.745, 2.593, 1.671], [8.334, 0.372, 3.101], [5.409, 8.22, 12.967], [1.774, 2.973, 4.577], [12.922, 9.205, 3.324], [10.758, 5.557, 6.676]], "Te": [[5.636, 0.088, 7.754], [6.935, 9.682, 2.568], [4.671, 9.407, 7.363], [3.868, 10.155, 13.384], [7.713, 2.855, 9.542], [9.675, 8.611, 5.105], [2.815, 2.811, 1.091], [0.563, 0.769, 4.91], [5.692, 5.795, 2.705], [12.193, 3.459, 6.437], [8.489, 2.614, 5.9], [1.927, 12.875, 2.912], [6.654, 1.792, 2.048], [7.689, 12.285, 4.899], [1.681, 12.033, 7.219], [1.658, 6.886, 4.256], [8.597, 11.417, 8.557], [1.881, 13.144, 12.571], [10.58, 3.591, 2.497], [11.042, 0.993, 9.388], [1.663, 10.159, 9.296], [4.469, 12.265, 3.972], [1.276, 9.617, 4.925], [1.223, 4.275, 6.702], [0.153, 6.295, 10.454], [12.791, 11.039, 10.166], [6.023, 4.495, 12.391], [2.232, 3.298, 10.692], [4.3, 2.658, 4.545], [10.249, 8.085, 9.545], [9.877, 4.402, 12.198], [11.079, 6.409, 13.532], [11.784, 11.717, 5.963], [0.086, 9.592, 0.948], [10.59, 10.445, 13.3], [8.631, 5.329, 5.301], [4.716, 5.72, 6.618], [12.54, 0.059, 1.757]]}}, "structure_relaxed_by_dft": {"cubic_cell_side_angstrom": 13.597, "positions_angstrom": {"As": [[3.369, 13.269, 10.328], [8.114, 0.059, 11.473], [2.997, 7.73, 7.842], [10.218, 5.44, 9.078], [2.206, 6.385, 13.567], [4.338, 1.848, 10.918], [8.993, 12.915, 1.106], [4.672, 6.33, 0.08], [0.804, 3.851, 2.622], [5.125, 8.469, 3.458], [1.675, 0.398, 8.655], [6.151, 7.998, 5.721], [5.782, 8.23, 10.537], [5.212, 2.574, 8.721], [12.208, 7.936, 11.425], [9.366, 1.345, 13.279], [8.466, 10.184, 12.463], [13.46, 0.056, 10.347], [10.145, 1.347, 4.188], [7.751, 5.508, 8.934], [3.844, 0.468, 5.982], [7.644, 8.306, 0.257], [12.345, 6.839, 3.806], [3.875, 6.754, 9.984], [7.132, 12.189, 13.257], [7.517, 6.507, 11.226], [2.04, 7.656, 11.441], [9.959, 12.314, 10.475], [11.954, 7.471, 6.2], [11.044, 10.532, 4.006], [9.637, 12.855, 6.746], [2.4, 8.393, 1.468], [12.719, 2.93, 12.918], [11.735, 0.628, 12.8]], "Si": [[1.4, 2.206, 12.826], [12.588, 2.522, 1.656], [8.264, 0.241, 3.246], [5.471, 8.45, 12.878], [1.667, 2.844, 4.646], [12.948, 9.134, 3.441], [10.706, 5.487, 6.711]], "Te": [[5.842, 0.244, 7.678], [7.281, 9.667, 2.489], [4.587, 9.701, 7.044], [3.797, 10.18, 13.482], [7.567, 3.037, 9.792], [9.756, 8.511, 5.138], [2.797, 2.964, 1.202], [0.629, 0.523, 4.884], [5.435, 5.993, 2.568], [11.969, 3.254, 6.599], [8.551, 2.546, 5.947], [2.041, 12.846, 2.886], [6.514, 1.31, 1.96], [7.754, 12.012, 4.973], [1.842, 11.724, 7.363], [1.4, 6.636, 3.824], [8.556, 11.241, 8.52], [2.055, 13.331, 12.628], [10.229, 3.24, 2.231], [11.091, 0.723, 9.152], [1.867, 10.182, 9.649], [4.518, 12.283, 4.207], [1.477, 9.327, 4.792], [1.039, 4.069, 6.748], [0.154, 6.147, 10.338], [12.944, 11.067, 10.477], [5.979, 4.547, 12.21], [2.206, 3.372, 10.749], [4.205, 2.774, 4.682], [10.319, 7.994, 9.612], [9.778, 4.718, 12.938], [11.326, 6.848, 0.062], [11.933, 11.541, 6.245], [0.057, 9.499, 1.005], [10.498, 10.766, 0.406], [8.703, 5.217, 5.165], [4.626, 6.025, 6.493], [12.499, 13.573, 1.69]]}}, "run_times": ["a learned potential's quench at 0.5 K/ps in LAMMPS, 4 melts to a run, 4 runs (400 atoms): 5,514 to 5,578 s each on 4 vCPUs (AMD EPYC).", "a learned potential's quench of 6 small cells in LAMMPS (79 atoms): 197 s on 4 vCPUs (AMD EPYC).", "r²SCAN-D3 relaxation, 6 runs (79 atoms): 157 to 510 s each on 16 vCPUs (AMD EPYC).", "r²SCAN-D3 single point, 6 runs (79 atoms): 9 to 17 s each on 16 vCPUs (AMD EPYC, Intel Xeon).", "HSE06 single point, 6 runs (79 atoms): 27 to 56 s each on 16 vCPUs (AMD EPYC, Intel Xeon)."]}